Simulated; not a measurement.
{"formula": "BaSi2P2", "space_group": "P4_2mc", "property": "Raman spectrum", "method": {"name": "harmonic modes at Γ, from force constants, Born charges and Raman tensors by perturbation theory in r²SCAN, with Placzek's formula for a powder's areas at 532 nm and 300 K, off resonance", "program": "The DFT code, with our own scripts for the modes, their symmetries and their areas", "known_error": "In our tests on 40 insulators, half of 110 measured Raman lines were met within 1.4%, and nine in ten within 7%; the line of largest area was the one that is measured strongest in 8 of 10 crystals (whose spectra we took from memory), and no efficiency was set against a measured one."}, "notes": ["Strongest means of largest area. Widths aren't calculated, and a narrow line may stand taller.", "Only a few kinds of bond are examined in naming a mode's motion, so it may also stretch others.", "Polar modes are given at their transverse frequencies, with only the Raman area that is scattered within about 15 cm⁻¹ of those. Their longitudinal and oblique waves scatter at other frequencies, and are left out of the lines, the total and the shares.", "Stability away from Γ wasn't calculated."], "caution": "Some of these results are doubtful; see the notes after them.", "structure": {"cell": {"a": 7.509, "c": 8.347}, "sites": [["Ba", "2a", 0, 0, 0], ["Ba", "2c", 0, 0.5, 0.0302], ["Si", "4e", 0.1671, 0.5, 0.6136], ["Si", "4e", 0.3347, 0.5, 0.3704], ["P", "8f", 0.2382, 0.257, 0.7578]], "relaxed_in": "r²SCAN", "starting_structure": "a guess, made by putting other elements into another crystal's structure, and relaxing or resizing it with learned potentials"}, "values": {"lines_allowed_by_symmetry": 37, "strongest_line_cm-1": 275, "strongest_line_percent_of_area": 20, "strongest_line_efficiency_1e-9_per_cm_per_sr": 1300, "total_efficiency_1e-9_per_cm_per_sr": 6600, "lines": [{"frequency_cm-1": 54, "symmetry": "E", "area_percent_of_strongest": "<1", "kinetic_energy_and_motion": "Ba 99%"}, {"frequency_cm-1": 62, "symmetry": "A1", "area_percent_of_strongest": 10, "kinetic_energy_and_motion": "Ba 98%"}, {"frequency_cm-1": 64, "symmetry": "E", "area_percent_of_strongest": "<1", "kinetic_energy_and_motion": "Ba 98%"}, {"frequency_cm-1": 79, "symmetry": "B1", "area_percent_of_strongest": "<1", "kinetic_energy_and_motion": "Ba 99%"}, {"frequency_cm-1": 92, "symmetry": "E", "area_percent_of_strongest": 4, "kinetic_energy_and_motion": "Ba 51%, Si 28%, P 21%"}, {"frequency_cm-1": 95, "symmetry": "B1", "area_percent_of_strongest": "<1", "kinetic_energy_and_motion": "Ba 93%"}, {"frequency_cm-1": 104, "symmetry": "A1", "area_percent_of_strongest": 6, "kinetic_energy_and_motion": "Ba 44%, Si 37%, P 19%"}, {"frequency_cm-1": 110, "symmetry": "E", "area_percent_of_strongest": 3, "kinetic_energy_and_motion": "Ba 84%"}, {"frequency_cm-1": 142, "symmetry": "E", "area_percent_of_strongest": 72, "kinetic_energy_and_motion": "P 64%, Si 35%"}, {"frequency_cm-1": 145, "symmetry": "B2", "area_percent_of_strongest": 1, "kinetic_energy_and_motion": "P 92%"}, {"frequency_cm-1": 153, "symmetry": "E", "area_percent_of_strongest": 5, "kinetic_energy_and_motion": "P 51%, Si 48%"}, {"frequency_cm-1": 177, "symmetry": "E", "area_percent_of_strongest": 8, "kinetic_energy_and_motion": "P 61%, Si 33%"}, {"frequency_cm-1": 180, "symmetry": "B2", "area_percent_of_strongest": 11, "kinetic_energy_and_motion": "P 68%, Si 32%"}, {"frequency_cm-1": 200, "symmetry": "E", "area_percent_of_strongest": 5, "kinetic_energy_and_motion": "P 66%, Si 30%"}, {"frequency_cm-1": 208, "symmetry": "B2", "area_percent_of_strongest": "<1", "kinetic_energy_and_motion": "P 68%, Si 32%"}, {"frequency_cm-1": 208, "symmetry": "B1", "area_percent_of_strongest": 1, "kinetic_energy_and_motion": "Si 65%, P 28%"}, {"frequency_cm-1": 217, "symmetry": "A1", "area_percent_of_strongest": 11, "kinetic_energy_and_motion": "P 84%"}, {"frequency_cm-1": 225, "symmetry": "B1", "area_percent_of_strongest": 3, "kinetic_energy_and_motion": "P 88%"}, {"frequency_cm-1": 235, "symmetry": "E", "area_percent_of_strongest": 1, "kinetic_energy_and_motion": "P 55%, Si 45%"}, {"frequency_cm-1": 241, "symmetry": "E", "area_percent_of_strongest": 19, "kinetic_energy_and_motion": "Si 57%, P 41%"}, {"frequency_cm-1": 266, "symmetry": "B1", "area_percent_of_strongest": 31, "kinetic_energy_and_motion": "P 57%, Si 42%"}, {"frequency_cm-1": 275, "symmetry": "A1", "area_percent_of_strongest": 100, "kinetic_energy_and_motion": "P 62%, Si 38%"}, {"frequency_cm-1": 300, "symmetry": "B1", "area_percent_of_strongest": 1, "kinetic_energy_and_motion": "Si 67%, P 33%; stretches Si–Si"}, {"frequency_cm-1": 319, "symmetry": "A1", "area_percent_of_strongest": 5, "kinetic_energy_and_motion": "Si 82%, P 18%; stretches Si–Si"}, {"frequency_cm-1": 359, "symmetry": "E", "area_percent_of_strongest": 12, "kinetic_energy_and_motion": "P 56%, Si 44%"}, {"frequency_cm-1": 392, "symmetry": "E", "area_percent_of_strongest": 1, "kinetic_energy_and_motion": "P 57%, Si 43%; stretches Si–P"}, {"frequency_cm-1": 396, "symmetry": "B1", "area_percent_of_strongest": 9, "kinetic_energy_and_motion": "Si 64%, P 36%; stretches Si–P and Si–Si"}, {"frequency_cm-1": 415, "symmetry": "A1", "area_percent_of_strongest": 32, "kinetic_energy_and_motion": "P 51%, Si 49%; stretches Si–P"}, {"frequency_cm-1": 418, "symmetry": "A1", "area_percent_of_strongest": 41, "kinetic_energy_and_motion": "Si 68%, P 32%; stretches Si–Si and Si–P"}, {"frequency_cm-1": 440, "symmetry": "B2", "area_percent_of_strongest": 5, "kinetic_energy_and_motion": "Si 59%, P 41%; stretches Si–P"}, {"frequency_cm-1": 447, "symmetry": "E", "area_percent_of_strongest": "<1", "kinetic_energy_and_motion": "Si 63%, P 37%; stretches Si–P"}, {"frequency_cm-1": 447, "symmetry": "B1", "area_percent_of_strongest": 51, "kinetic_energy_and_motion": "Si 61%, P 39%; stretches Si–P and Si–Si"}, {"frequency_cm-1": 455, "symmetry": "E", "area_percent_of_strongest": 8, "kinetic_energy_and_motion": "Si 62%, P 38%; stretches Si–P"}, {"frequency_cm-1": 459, "symmetry": "A1", "area_percent_of_strongest": 18, "kinetic_energy_and_motion": "Si 90%; stretches Si–Si"}, {"frequency_cm-1": 467, "symmetry": "B2", "area_percent_of_strongest": 9, "kinetic_energy_and_motion": "Si 68%, P 32%; stretches Si–P"}, {"frequency_cm-1": 474, "symmetry": "B1", "area_percent_of_strongest": "<1", "kinetic_energy_and_motion": "Si 84%, P 16%; stretches Si–Si"}, {"frequency_cm-1": 479, "symmetry": "E", "area_percent_of_strongest": 2, "kinetic_energy_and_motion": "Si 80%, P 20%; stretches Si–Si and Si–P"}], "optical_modes_by_where_symmetry_allows_them": {"Raman": "9B1 + 5B2", "Raman and infrared": "8A1 + 15E", "neither Raman nor infrared": "5A2"}, "mean_electronic_permittivity": 9.7}, "ground_state": {"method": "r²SCAN", "program": "dft", "energy_above_hull_meV_per_atom": 0, "magnetic_order": "none"}, "notes_on_the_results": {"notes": ["The line at 142 cm⁻¹ is 72% as strong as the strongest, so the calculation's error could make them change places.", "In the vibration at 275 cm⁻¹, with the largest move of an atom taken as 0.1 Å, the first-order changes of length include +0.02 Å for Si–P (2.25 to 2.26 Å long), 0.00 to +0.16 Å for Si–Si (2.39 to 2.51 Å long, and changing most at 2.48) and −0.08 to 0.00 Å for Ba–P (3.32 to 3.42 Å long, and changing most at 3.32).", "For the three strongest lines, the sites with at least 15% of the kinetic energy are: P (62%) and Si2 (31%) in the A1 line at 275 cm⁻¹; P (64%) and Si2 (34%) in the E line at 142 cm⁻¹; P (39%), Si2 (35%) and Si1 (27%) in the B1 line at 447 cm⁻¹. An element's sites are numbered in the structure's order.", "With a least direct gap of only 1.00 eV in r²SCAN, the Raman strengths are rough, and in our test a gap of 1.2 eV gave ZnO the wrong strongest line. They grow fast as a gap narrows, so any error in the gap shows in them, and a laser of 2.33 eV that is near the real gap, or above it, gives other strengths, by resonance.", "The remaining notes are on the crystal's structure and ground state.", "At its size, the gap in r²SCAN is typically 20 to 40% too narrow, by our tests, and can be under half the real one."]}, "run_times": {"this_property": ["r²SCAN DFPT Γ-point phonons, permittivity and Born charges with their ground state (20 atoms, 48 k-points, further k-points of its own for the field's response): 1.7 min on 16 vCPUs (AMD EPYC).", "r²SCAN DFPT Raman tensors and χ⁽²⁾ with their ground state (20 atoms, 3×3×3 k-mesh, 294-point k-mesh for the density and further k-points of its own for the field's response): 5.3 min on 16 vCPUs (AMD EPYC).", "Together these used 1.9 vCPU-hours."]}}